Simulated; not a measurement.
{"formula": "Lu5In3O", "space_group": "I4/mcm", "property": "orbital make-up of the electronic states", "method": {"name": "r²SCAN, with Löwdin's projections of the states", "program": "our DFT code", "known_error": "In our tests on 61 crystals, our DFT code and VASP agreed within 0.05 eV on a centre and 1 point on a share nine times in ten, but another choice of orbitals often changes a share by 10 to 60% of itself, and typically moves a centre by 0.1 eV, or by 0.3 for an early metal's d and 0.7 for a metal's p."}, "notes": ["Our DFT code projects the states on free atoms' orbitals, made orthogonal by Löwdin's method, and our own script averages over energy, so counts and shares are approximate.", "A shell's centre is the mean energy of the middle 80% of its filled states, over all its element's atoms, and its marks are the means around their 10% and 90% points. Its count includes its share of the bonds, so a formally empty shell has one too.", "What a shell has below the lowest energy that is counted, as in the 2s bands of N, O and F, is left out, so its count can be short.", "Energies are from the Fermi level, and states are counted down to −12 eV, or −17 for In 5s. A shell may have gaps between its marks, so its centre is a mean and needn't be a level. Weight in a distant band can pull a mark far out, and the centre too.", "Densities of states are of both spins, and are converged to about 5%, except beside narrow peaks and in dips. Those at the Fermi level are averaged over about 0.1 eV, so beside a steep edge they take in its tail.", "The rest of the states lies in shells that aren't named, such as most elements' outer s, or in no orbital, as between the atoms. Most metals' empty p shells aren't projected on, so their neighbours' counts and shares take in part of that weight.", "The d shell of Lu is wide enough to take in part of the neighbours' states, so its weight in the filled states and at the Fermi level can be too high.", "r²SCAN puts Lu's filled 4f levels too high, so their centre is too shallow.", "These states are calculated without spin–orbit coupling, which would split In 5p and Lu 4f."], "structure": {"cell": {"a": 7.838, "c": 14.083}, "sites": [["Lu", "4c", 0, 0, 0], ["Lu", "16l", 0.1543, 0.6543, 0.1534], ["In", "4a", 0, 0, 0.25], ["In", "8h", 0.3662, 0.8662, 0], ["O", "4b", 0, 0.5, 0.25]], "relaxed_in": "r²SCAN", "starting_structure": "a guess, made by putting other elements into another crystal's structure, and relaxing or resizing it with learned potentials"}, "values": {"filled_shells": {"Lu 5d": {"electrons_per_atom": 1.8, "centre_eV": -2.41, "lower_mark_eV": -6.3, "upper_mark_eV": -0.5}, "Lu 4f": {"electrons_per_atom": 14.0, "centre_eV": -5.46, "lower_mark_eV": -5.5, "upper_mark_eV": -5.4}, "In 5s": {"electrons_per_atom": 1.1, "centre_eV": -5.9, "lower_mark_eV": -7.6, "upper_mark_eV": -3.2}, "In 5p": {"electrons_per_atom": 2.6, "centre_eV": -1.87, "lower_mark_eV": -4.6, "upper_mark_eV": -0.6}, "O 2p": {"electrons_per_atom": 4.8, "centre_eV": -6.25, "lower_mark_eV": -6.8, "upper_mark_eV": -4.6}}, "states_at_the_fermi_level_per_eV_per_atom": 0.24, "mean_states_per_eV_per_atom_in_ranges_from_the_fermi_level": {"−1.5 to 0 eV": 0.6, "−0.3 to 0 eV": 0.2, "0 to 0.3 eV": 0.59, "0 to 1.5 eV": 0.66}, "shares_at_the_fermi_level_percent": {"Lu 5d": 73, "In 5p": 17, "O 2p": 1, "In 5s": 1, "the rest": 8}, "states_at_the_fermi_level_per_eV_per_atom_of_its_element": {"Lu 5d": 0.32, "Lu 4f": 0.001, "In 5s": 0.005, "In 5p": 0.12, "O 2p": 0.023}}, "ground_state": {"method": "r²SCAN", "program": "our DFT code", "energy_above_hull_meV_per_atom": 0, "magnetic_order": "none"}, "notes_on_the_results": {"notes": ["Within 1.5 eV of the Fermi level the density of states, per eV and atom and averaged over about 0.1 eV, is highest (0.99) at +0.60 eV. It stays above half of that from +0.08 to +1.18 eV. Within 1.5 eV of the Fermi level it is lowest (0.18) at −0.10 eV."]}, "run_times": {"this_property": ["Our DFT code, r²SCAN single point with density of states (18 atoms, 5×5×5 k-mesh, 10×10×10 k-mesh for the density of states): 70 s on 16 vCPUs (AMD EPYC)."]}}